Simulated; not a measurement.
{"property": "segregation of a dopant, solute or vacancy to a planar fault", "host": "C", "host_structure": "diamond-cubic", "fault": "coherent twin boundary on (1 1 1)", "guest": "Ti on a site of C, neutral", "series": ["Guests on sites of C at the coherent twin boundary on (1 1 1) in diamond-cubic C"], "definition": "A segregation energy is that of the cell with the guest at a site, less that with it at the reference, 9.0 Å from the fault's middle. A negative one means that the fault binds the guest. The record is for this charge alone, which needn't be the stable one.", "method": "r²SCAN, with plane waves and PAW, in a fixed periodic cell of 432 sites, in which the faults lie 19 Å apart and the guest 8.7 Å from its images. The learned potential PET-MAD, which knows no charge, relaxed 24 starts, with the guest or its neighbours pushed off each site. r²SCAN relaxed every atom, from each ideal site, and from six pushes of the guest or a neighbour, shaken and without symmetry. The plane waves faded out smoothly about a cutoff of 390 eV, with Gaussian smearing of 0.01 eV, and energies are taken to zero width. The k-mesh was 3×3×1, shifted off Γ. The DFT code's search for lower electronic states ran on each final structure, and included magnetic ones. HSE06 and PBEsol repeated the main sites as single points on r²SCAN's structures, at 390 and 390 eV. The structures were scaled by 0.998 for PBEsol, which brings the pure host to that functional's own volume. There is no spin–orbit coupling, and no vibration or temperature. Neighbours are listed out to 1.88 Å, or to 1.22 times the nearest one's distance if that is more.", "known_errors": "No segregation energy has been checked against a measurement. Wider or longer cells moved ten guests' energies by 0.003 eV (3%) on average, and at most by 0.019. A search with about three times the starts, and harder shakes, changed one of 32 cases drawn at random by over 0.01 eV: an interstitial H, by 0.08. None of those guests had a lone pair.", "doubts": ["Some of these results are doubtful; see the notes after them."], "lowest_site_near_the_fault": {"height_ang": -1.3}, "sites": [{"height_ang": -0.78, "r2SCAN": {"without_the_guest": {"stacking": "hexagonal", "neighbours_ang": "3 C at 1.543, 1 C at 1.565", "bader_charge_e": -0.01}, "neighbours_ang": "1 C at 1.818, 3 C at 1.848", "move_off_the_site_ang": 0.07, "bader_charge_e": 1.61, "gap_on_a_mesh_that_misses_the_band_edges_eV": 3.25}}, {"height_ang": -1.3, "r2SCAN": {"without_the_guest": {"stacking": "cubic", "neighbours_ang": "4 C at 1.542", "bader_charge_e": 0.01}, "neighbours_ang": "3 C at 1.807, 1 C at 2.076, 1 C at 2.082", "move_off_the_site_ang": 0.5, "bader_charge_e": 1.58, "gap_on_a_mesh_that_misses_the_band_edges_eV": 3.4}}, {"height_ang": -2.84, "r2SCAN": {"without_the_guest": {"stacking": "cubic", "neighbours_ang": "4 C at 1.541", "bader_charge_e": 0.0}, "neighbours_ang": "4 C at 1.834", "move_off_the_site_ang": 0.01, "bader_charge_e": 1.61, "gap_on_a_mesh_that_misses_the_band_edges_eV": 3.16}}, {"height_ang": -3.35, "r2SCAN": {"without_the_guest": {"stacking": "cubic", "neighbours_ang": "4 C at 1.542", "bader_charge_e": 0.0}, "neighbours_ang": "2 C at 1.794, 1 C at 1.801, 1 C at 2.071", "move_off_the_site_ang": 0.5, "bader_charge_e": 1.57, "gap_on_a_mesh_that_misses_the_band_edges_eV": 3.72}}, {"height_ang": -7.46, "r2SCAN": {"without_the_guest": {"stacking": "cubic", "neighbours_ang": "4 C at 1.541", "bader_charge_e": 0.0}, "neighbours_ang": "2 C at 1.794, 1 C at 1.802, 1 C at 2.070", "move_off_the_site_ang": 0.5, "bader_charge_e": 1.56, "gap_on_a_mesh_that_misses_the_band_edges_eV": 3.67}}, {"height_ang": -9.01, "role": "the reference", "stands_at_eV": 0.0, "r2SCAN": {"without_the_guest": {"stacking": "cubic", "neighbours_ang": "4 C at 1.541", "bader_charge_e": 0.0}, "neighbours_ang": "2 C at 1.794, 1 C at 1.802, 1 C at 2.070", "move_off_the_site_ang": 0.5, "bader_charge_e": 1.56, "gap_on_a_mesh_that_misses_the_band_edges_eV": 3.73}}], "change_in_the_fault's_energy_for_each_percent_of_those_sites_mJ_per_m2": {"about": "It's an estimate for dilute guests spread at random, with no segregation. One part sums the energies on the 8 atomic planes of C nearest the fault, and is uncertain by about 1.2, from the reference alone. The other is from the fault's own stress, as each per cent changes the lattice by +0.673%, taken as alike along all axes.", "r2SCAN": 2.0, "its_parts": {"from_the_lattice": 20.7}}, "relaxation_volume_at_the_reference_from_the_cell's_pressure_r2SCAN_ang3": 11.4, "clean_fault_r2SCAN": {"energy_mJ_per_m2": 122, "expansion_along_the_normal_ang": 0.028, "volume_for_each_site_ang3": 5.65}, "perfect_crystal_r2SCAN": {"space_group": "Fd-3m (227)", "unstrained_cell_to_which_the_indices_refer": {"a_ang": 3.56, "b_ang": 3.56, "c_ang": 3.56, "alpha": 90.0, "beta": 90.0, "gamma": 90.0}, "bulk_modulus_at_fixed_shape_and_sites_GPa": 452, "unstrained_gap_eV": 4.36}, "structures_r2SCAN": {"about": "The atoms are those nearest the guest, in Å from it, with z along the fault's normal.", "cell_ang": [[7.551, -4.36, 0.0], [0.0, 8.72, 0.0], [0.0, 0.0, 37.051]], "at_a_height_of_-0.78_ang": ["Ti 0.000 0.000 0.000", "C 0.000 0.000 1.818", "C -1.481 0.855 -0.701", "C 0.000 -1.710 -0.701", "C 1.481 0.855 -0.701", "C -1.278 0.737 2.082", "C 0.000 -1.475 2.082", "C 1.277 0.737 2.082", "C 1.298 2.210 -0.091", "C 2.563 0.019 -0.091", "C -1.265 -2.229 -0.091", "C 1.265 -2.229 -0.091", "C -2.563 0.019 -0.091", "C -1.298 2.210 -0.091", "C -1.296 0.748 -2.181", "C 0.000 -1.496 -2.181", "C 1.296 0.748 -2.181"], "at_the_reference": ["Ti 0.000 0.000 0.000", "C 0.472 -1.513 -0.842", "C -1.075 1.165 -0.842", "C 0.486 0.281 1.712", "C 1.687 0.974 -0.699", "C -0.845 -2.010 -0.204", "C -2.163 0.273 -0.204", "C -0.834 -0.481 1.972", "C -0.825 -1.949 1.385", "C -2.101 0.260 1.385", "C -2.113 -1.220 -0.711", "C 1.695 -2.012 -0.191", "C -0.895 2.474 -0.191", "C 1.710 -0.493 1.973", "C 0.428 1.727 1.973", "C 0.409 -1.280 -2.296", "C -0.905 0.994 -2.296"]}, "notes_on_the_results": {"doubts": ["The lowest form found isn't the same at every site, so a lower one may have been missed at some."]}, "run_times": ["r²SCAN relaxation of the perfect crystal, in the DFT code (2 atoms): 6 s on 8 vCPUs (AMD EPYC).", "r²SCAN relaxation of a fault, with single points of it and of the perfect crystal, in the DFT code (36 atoms): 49 s on 16 vCPUs (AMD EPYC).", "a search of a guest's sites and forms on the learned potential PET-MAD (432 atoms): 575 s on 32 vCPUs (AMD EPYC).", "r²SCAN runs of the wide cell without a guest, in the DFT code, 2 runs (432 atoms): 32 to 302 s each on 16 vCPUs (AMD EPYC).", "r²SCAN relaxation and single point of a guest at one site, in the DFT code, 42 runs (432 atoms): 406 to 994 s each on 16 vCPUs (AMD EPYC, Intel Xeon).", "HSE06 single points on r²SCAN's structures, in the DFT code (432 atoms): 113 s on one H100.", "PBEsol search for the perfect crystal's volume, in the DFT code (2 atoms): 3 s on 8 vCPUs (AMD EPYC).", "PBEsol single points on r²SCAN's structures, in the DFT code, 3 runs (432 atoms): 172 to 330 s each on 16 vCPUs (AMD EPYC, AMD EPYC 9755)."]}